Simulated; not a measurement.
{"series": "Re clusters on monolayer WS₂", "what_changes": "the number of atoms", "about": "These values are gathered from the members' own records, and the series may have further members that aren't given here. A pair of members is compared in the methods that have both. The methods disagree on it if two put it in opposite orders, each by more than any stated margin, and it's otherwise too close to tell if one is within that margin. Signs are counted likewise. A percentage is null where the mean size is within the margin. Agreement between methods doesn't show that they're right.", "quantities": [{"quantity": "heaped less flat, for the whole cluster (positive if flat is lower), in eV", "methods_and_checks": ["Slab DFT in our DFT code, on the lowest flat and heaped clusters that a search with learned potentials and DFT found. Each semilocal method relaxed those, and any hybrid's or VASP's values are single points. A positive binding is a gain. One that breaks or much stretches a bond of the slab counts as reacted, and is used only where no other was found, or where most clusters react. A cluster is heaped if an atom sits on top of others, or stands over 1.2 Å above one and clearly further from the slab, so an upright one counts. Any other is called flat, and can be tilted, puckered or even three-dimensional. Either may be a saddle. This method missed our own marks against measurements. In r²SCAN+rVV10, dimers' binding on metals had a median error of 47% (0.09 eV; always guessing the measured median gives 34%), too strong in 6 of 14, with the right sign in 10 of 11 changes over 0.1 eV. Lone atoms' binding, nearly all on metals, had a median error of 26% (0.53 eV; always guessing the measured median gives 15%), too strong in 21 of 26, with the right sign in 48 of 62 changes over 0.1 eV. Whether the flat cluster of six is the lower gave the observed wetting in 50 of 59 pairs, and wrongly said 'wets' in 9 and 'does not wet' in 0, while guessing that metals alone are wetted gets 50. No nitride, silica or passivated face was among these. The search can miss a form's lowest cluster, and the slab, its mesh or a sheet's cell can be too small. A search of twice the effort from another seed, on 25 random pairs whose surface mostly stays intact, ended over 0.1 eV lower for 8 of 129 structures and as much higher for 1 (by at most 1.2 eV, or 11% of that one's binding against free atoms). It found 6 forms that the first hadn't, and missed 3. With a denser mesh (and a metal one layer thicker) or a wider sheet, the binding per atom of 12 clusters of four against free atoms moved by at most 0.09 eV (2%). Heaped less flat moved by at most 0.11 eV (10% of its mean size), but for one case whose new search missed the lowest heap, by 2.0 eV."], "members": [{"member": "2 atoms", "note": "A reacted structure lies 2.9 eV lower in r²SCAN+rVV10. Its own record lists doubts.", "r²SCAN+rVV10": -0.74, "PBEsol": -0.71, "rev-vdW-DF2": -0.63, "HSE06+D3(BJ)": -0.84}, {"member": "3 atoms", "note": "A reacted structure lies 0.5 eV lower in r²SCAN+rVV10. Its own record lists doubts.", "r²SCAN+rVV10": -1.1, "PBEsol": -1.66, "rev-vdW-DF2": -1.27}, {"member": "4 atoms", "note": "A reacted structure lies 0.6 eV lower in r²SCAN+rVV10. In PBEsol and rev-vdW-DF2 a structure is from another search. Its own record lists doubts.", "r²SCAN+rVV10": -1.18, "PBEsol": -1.76, "rev-vdW-DF2": -1.09, "HSE06+D3(BJ)": -1.0}, {"member": "5 atoms", "note": "In PBEsol and rev-vdW-DF2 a structure is from another search. Its own record lists doubts.", "r²SCAN+rVV10": -2.24, "PBEsol": -2.67, "rev-vdW-DF2": -2.08}, {"member": "6 atoms", "note": "Its own record lists doubts.", "r²SCAN+rVV10": -2.94, "PBEsol": -3.13, "rev-vdW-DF2": -2.62, "HSE06+D3(BJ)": -2.35}], "agreement": {"margin": 0.05, "all methods": {"on_each_member's_sign": {"agree": 5, "disagree": 0}, "on_each_pair's_order": {"agree": 9, "disagree": 1}}, "PBEsol against r²SCAN+rVV10": {"on_each_member's_sign": {"agree": 5, "disagree": 0}, "on_each_pair's_order": {"agree": 10, "disagree": 0}, "mean_difference": -0.346, "mean_absolute_difference_as_percent_of_the_mean_size": 21.8, "mean_absolute_difference_in_changes_between_members_as_percent_of_their_mean_size": 28.7}, "rev-vdW-DF2 against r²SCAN+rVV10": {"on_each_member's_sign": {"agree": 5, "disagree": 0}, "on_each_pair's_order": {"agree": 9, "disagree": 1}, "mean_difference": 0.102, "mean_absolute_difference_as_percent_of_the_mean_size": 10.4, "mean_absolute_difference_in_changes_between_members_as_percent_of_their_mean_size": 19.0}, "HSE06+D3(BJ) against r²SCAN+rVV10": {"on_each_member's_sign": {"agree": 3, "disagree": 0}, "on_each_pair's_order": {"agree": 3, "disagree": 0}, "mean_difference": 0.223, "mean_absolute_difference_as_percent_of_the_mean_size": 17.9, "mean_absolute_difference_in_changes_between_members_as_percent_of_their_mean_size": 31.4}}}, {"quantity": "binding of the last atom, against a lone adatom, in eV", "methods_and_checks": ["Slab DFT in our DFT code, on the lowest flat and heaped clusters that a search with learned potentials and DFT found. Each semilocal method relaxed those, and any hybrid's or VASP's values are single points. A positive binding is a gain. One that breaks or much stretches a bond of the slab counts as reacted, and is used only where no other was found, or where most clusters react. A cluster is heaped if an atom sits on top of others, or stands over 1.2 Å above one and clearly further from the slab, so an upright one counts. Any other is called flat, and can be tilted, puckered or even three-dimensional. Either may be a saddle. This method missed our own marks against measurements. In r²SCAN+rVV10, dimers' binding on metals had a median error of 47% (0.09 eV; always guessing the measured median gives 34%), too strong in 6 of 14, with the right sign in 10 of 11 changes over 0.1 eV. Lone atoms' binding, nearly all on metals, had a median error of 26% (0.53 eV; always guessing the measured median gives 15%), too strong in 21 of 26, with the right sign in 48 of 62 changes over 0.1 eV. Whether the flat cluster of six is the lower gave the observed wetting in 50 of 59 pairs, and wrongly said 'wets' in 9 and 'does not wet' in 0, while guessing that metals alone are wetted gets 50. No nitride, silica or passivated face was among these. The search can miss a form's lowest cluster, and the slab, its mesh or a sheet's cell can be too small. A search of twice the effort from another seed, on 25 random pairs whose surface mostly stays intact, ended over 0.1 eV lower for 8 of 129 structures and as much higher for 1 (by at most 1.2 eV, or 11% of that one's binding against free atoms). It found 6 forms that the first hadn't, and missed 3. With a denser mesh (and a metal one layer thicker) or a wider sheet, the binding per atom of 12 clusters of four against free atoms moved by at most 0.09 eV (2%). Heaped less flat moved by at most 0.11 eV (10% of its mean size), but for one case whose new search missed the lowest heap, by 2.0 eV."], "members": [{"member": "2 atoms", "note": "A reacted structure lies 2.9 eV lower in r²SCAN+rVV10. Its own record lists doubts.", "r²SCAN+rVV10": 3.35, "PBEsol": 3.2, "rev-vdW-DF2": 3.6, "HSE06+D3(BJ)": 3.06}, {"member": "3 atoms", "note": "A reacted structure lies 0.5 eV lower in r²SCAN+rVV10. Its own record lists doubts.", "r²SCAN+rVV10": 3.95, "PBEsol": 4.33, "rev-vdW-DF2": 4.1}, {"member": "4 atoms", "note": "A reacted structure lies 0.6 eV lower in r²SCAN+rVV10. In PBEsol and rev-vdW-DF2 a structure is from another search. Its own record lists doubts.", "r²SCAN+rVV10": 4.52, "PBEsol": 4.74, "rev-vdW-DF2": 4.51}, {"member": "5 atoms", "note": "In PBEsol and rev-vdW-DF2 a structure is from another search. Its own record lists doubts.", "r²SCAN+rVV10": 4.17, "PBEsol": 4.24, "rev-vdW-DF2": 4.43}, {"member": "6 atoms", "note": "Its own record lists doubts.", "r²SCAN+rVV10": 5.06, "PBEsol": 4.66, "rev-vdW-DF2": 4.79}], "agreement": {"margin": 0.05, "all methods": {"on_each_member's_sign": {"agree": 5, "disagree": 0}, "on_each_pair's_order": {"agree": 8, "disagree": 2}}, "PBEsol against r²SCAN+rVV10": {"on_each_member's_sign": {"agree": 5, "disagree": 0}, "on_each_pair's_order": {"agree": 8, "disagree": 2}, "mean_difference": 0.024, "mean_absolute_difference_as_percent_of_the_mean_size": 5.8, "mean_absolute_difference_in_changes_between_members_as_percent_of_their_mean_size": 48.4}, "rev-vdW-DF2 against r²SCAN+rVV10": {"on_each_member's_sign": {"agree": 5, "disagree": 0}, "on_each_pair's_order": {"agree": 10, "disagree": 0}, "mean_difference": 0.076, "mean_absolute_difference_as_percent_of_the_mean_size": 4.5, "mean_absolute_difference_in_changes_between_members_as_percent_of_their_mean_size": 33.1}}}, {"quantity": "energy per atom over the bulk metal, in eV", "methods_and_checks": ["Slab DFT in our DFT code, on the lowest flat and heaped clusters that a search with learned potentials and DFT found. Each semilocal method relaxed those, and any hybrid's or VASP's values are single points. A positive binding is a gain. One that breaks or much stretches a bond of the slab counts as reacted, and is used only where no other was found, or where most clusters react. A cluster is heaped if an atom sits on top of others, or stands over 1.2 Å above one and clearly further from the slab, so an upright one counts. Any other is called flat, and can be tilted, puckered or even three-dimensional. Either may be a saddle. This method missed our own marks against measurements. In r²SCAN+rVV10, dimers' binding on metals had a median error of 47% (0.09 eV; always guessing the measured median gives 34%), too strong in 6 of 14, with the right sign in 10 of 11 changes over 0.1 eV. Lone atoms' binding, nearly all on metals, had a median error of 26% (0.53 eV; always guessing the measured median gives 15%), too strong in 21 of 26, with the right sign in 48 of 62 changes over 0.1 eV. Whether the flat cluster of six is the lower gave the observed wetting in 50 of 59 pairs, and wrongly said 'wets' in 9 and 'does not wet' in 0, while guessing that metals alone are wetted gets 50. No nitride, silica or passivated face was among these. The search can miss a form's lowest cluster, and the slab, its mesh or a sheet's cell can be too small. A search of twice the effort from another seed, on 25 random pairs whose surface mostly stays intact, ended over 0.1 eV lower for 8 of 129 structures and as much higher for 1 (by at most 1.2 eV, or 11% of that one's binding against free atoms). It found 6 forms that the first hadn't, and missed 3. With a denser mesh (and a metal one layer thicker) or a wider sheet, the binding per atom of 12 clusters of four against free atoms moved by at most 0.09 eV (2%). Heaped less flat moved by at most 0.11 eV (10% of its mean size), but for one case whose new search missed the lowest heap, by 2.0 eV."], "members": [{"member": "2 atoms", "note": "A reacted structure lies 2.9 eV lower in r²SCAN+rVV10. Its own record lists doubts.", "r²SCAN+rVV10": 5.14, "PBEsol": 5.17, "rev-vdW-DF2": 4.92}, {"member": "3 atoms", "note": "A reacted structure lies 0.5 eV lower in r²SCAN+rVV10. Its own record lists doubts.", "r²SCAN+rVV10": 4.38, "PBEsol": 4.26, "rev-vdW-DF2": 4.16}, {"member": "4 atoms", "note": "A reacted structure lies 0.6 eV lower in r²SCAN+rVV10. In PBEsol and rev-vdW-DF2 a structure is from another search. Its own record lists doubts.", "r²SCAN+rVV10": 3.86, "PBEsol": 3.7, "rev-vdW-DF2": 3.67}, {"member": "5 atoms", "note": "In PBEsol and rev-vdW-DF2 a structure is from another search. Its own record lists doubts.", "r²SCAN+rVV10": 3.62, "PBEsol": 3.46, "rev-vdW-DF2": 3.39}, {"member": "6 atoms", "note": "Its own record lists doubts.", "r²SCAN+rVV10": 3.31, "PBEsol": 3.24, "rev-vdW-DF2": 3.15}], "agreement": {"margin": 0.04, "all methods": {"on_each_member's_sign": {"agree": 5, "disagree": 0}, "on_each_pair's_order": {"agree": 10, "disagree": 0}}, "PBEsol against r²SCAN+rVV10": {"on_each_member's_sign": {"agree": 5, "disagree": 0}, "on_each_pair's_order": {"agree": 10, "disagree": 0}, "mean_difference": -0.096, "mean_absolute_difference_as_percent_of_the_mean_size": 2.7, "mean_absolute_difference_in_changes_between_members_as_percent_of_their_mean_size": 10.6}, "rev-vdW-DF2 against r²SCAN+rVV10": {"on_each_member's_sign": {"agree": 5, "disagree": 0}, "on_each_pair's_order": {"agree": 10, "disagree": 0}, "mean_difference": -0.204, "mean_absolute_difference_as_percent_of_the_mean_size": 5.0, "mean_absolute_difference_in_changes_between_members_as_percent_of_their_mean_size": 3.8}}}]}